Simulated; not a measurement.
{"material": "F-43m ScPdSb(110) on P4₂/mnm MgF₂(110)", "family": "junctions of semiconductors and insulators", "design": {"substrate": "MgF2", "film": "ScPdSb", "fit": 1}, "method": "One abrupt interface between two stoichiometric slabs in vacuum, at 0 K, with the film strained to the substrate. Indices are on the axes of each space group's standard setting. Each crystal was relaxed beforehand in r²SCAN+rVV10 in VASP. The learned potential PET-MAD ranked its faces and endings, and with D3 chose the arrangement, and but for magnetic metals and some other magnets set the film's thinning and inner displacements and each slab's far face, which DFT holds as they are. r²SCAN+rVV10 in our DFT code (PAW, 480 eV, dipole correction) relaxed up to 6 Å on each side of the interface, and the same atoms of each slab alone, for up to three pairs of endings. The values are those of the pair with the highest work of separation less the cost of its two cuts, which is the potential's less what the bare slabs gain in DFT. Band edges are those of the unstrained bulk crystals in HSE06, plus any spin–orbit shift from r²SCAN in VASP, lined up by the atoms' potentials in each slab's middle, and followed to the interface along any field there.", "check_against_measurements": {"summary": "The valence offsets were compared with published measurements on 103 pairs, whatever face was measured, and the conduction offsets on 40, many of them derived from measured gaps. They were 0.91 and 0.93 eV off (root mean square). Half of the valence offsets were within 0.38 eV, but 19 missed by over 1 eV, and the worst by 3.9 eV. Sorted afterwards, those with a face that is said to be made neutral by a partly filled plane, or with a warning of a field, did no better than predicting no change, and those with a gap of over 6 eV were about 1.2 eV off. The work and the dipole are unchecked. About a fifth of the library was added after this comparison: most of its magnets, ordered alloys and semimetals, every crystal of over 24 atoms, and those with Pr, Nd or a noble gas.", "properties": {"valence offset": {"bar": "missed, with a mean error in a change of 0.92 eV, against a bar of 0.35 and 1.76 for predicting no change", "least_change_taken_as_resolved": "0.95 eV"}, "conduction offset": {"bar": "missed, with a mean error in a change of 0.70 eV, against a bar of 0.35 and 1.42 for predicting no change", "least_change_taken_as_resolved": "0.95 eV"}}}, "known_limit": "Our DFT code often warns that a k-mesh, which is shifted off Γ, lacks the crystal's symmetry. For 107 bulk crystals with that warning, the HSE06 gaps were within 0.1 eV of VASP's. Its effect on the slabs is untested.", "warnings": ["Nothing tests how far the two crystals would react in time, or whether this interface could be grown. Other faces, endings or oxygen contents can give very different values."], "substrate": {"formula": "MgF2", "space_group": "P4_2/mnm", "lattice_lengths_A": [4.586, 4.586, 3.027], "face": "(110)", "cells_in_the_ending": 1, "outer_planes_before_relaxing": "F, Mg₂F₂ at 1.3 Å, F at 2.6 Å", "on_the_relaxed_bare_face": "each element's outermost atom lies at a depth of 0.0 Å for F and 1.1 Å for Mg", "hse06_gap_eV": 9.63, "r2scan_rvv10_gap_without_spin_orbit_coupling_eV": 8.14, "spin_orbit_coupling_included": false, "bare_ionisation_energy_eV": 11.38, "bare_electron_affinity_eV": 1.75}, "film": {"formula": "ScPdSb", "space_group": "F-43m", "lattice_lengths_A": [6.328, 6.328, 6.328], "face": "(110)", "cells_in_the_ending": 1, "outer_planes_before_relaxing": "ScPdSb, ScPdSb at 2.2 Å", "on_the_relaxed_bare_face": "each element's outermost atom lies at a depth of 0.0 Å for Sb, 0.2 Å for Sc and 0.3 Å for Pd", "note": "The lattice lengths are the unstrained crystal's, and the bare levels the strained film's.", "hse06_gap_eV": 0.4, "r2scan_rvv10_gap_without_spin_orbit_coupling_eV": 0.33, "spin_orbit_coupling_included": true, "bare_ionisation_energy_eV": 4.02, "bare_electron_affinity_eV": 3.62}, "fit": "2 cells of ScPdSb(110) on 3 of MgF₂(110), with [001] along [1-10], in 58.9 Å² and 168 atoms; the film is strained by +2.5% and +1.5% in the plane and −1.4% along its normal", "values": {"valence_offset_eV": 7.29, "conduction_offset_eV": -1.95, "work_of_separation_J_per_m2": 1.27, "shortest_distance_across_A": 2.05, "interface_dipole_eV": -0.08, "alignment": "straddling (type I), with the lower conduction edge in ScPdSb and the higher valence edge in ScPdSb"}, "standard_errors": {}, "definitions": {"valence_offset_eV": "The film's valence edge less the substrate's.", "conduction_offset_eV": "The film's conduction edge less the substrate's.", "work_of_separation_J_per_m2": "The energy to part the interface into two relaxed slabs, with the film still strained.", "shortest_distance_across_A": "The shortest distance between an atom of the substrate and one of the film.", "interface_dipole_eV": "How far joining raises the film's levels against the substrate's, from where a common vacuum level puts them."}, "search": ["the learned potential PET-MAD, with D3's dispersion, relaxed 32 placings, and has a work of separation of 1.35 J/m² for this one", "MgF₂ ends, before relaxing and in one cell of its face, in F, Mg₂F₂ at 1.3 Å, F at 2.6 Å", "ScPdSb ends, before relaxing and in one cell of its face, in ScPdSb, ScPdSb at 2.2 Å"], "other_endings": [], "bonding": "shortest distance across 2.05 Å (Sc–F, the film's atom first); contacts within 1.17 times their covalent radii and 0.7 Å of both atoms' shortest: Sc–F 5.1 per nm² at 2.05–2.21 Å, Sb–Mg 5.1 per nm² at 2.96–3.27 Å", "structure": {"cell_A": [[0.0, 6.486, 0.0], [-9.08, 0.0, 0.0], [0.0, 0.0, 53.76]], "symbols": "F Mg Mg F F F F Mg Mg F F F F Mg Mg F F F F Mg Mg F F F F Mg Mg F F F F Mg Mg F F F F Mg Mg F F F F Mg Mg F F F F Mg Mg F F F F Mg Mg F F F F Mg Mg F F F F Mg Mg F F F F Mg Mg F F F F Mg Mg F F F F Mg Mg F F F F Mg Mg F F F F Mg Mg F F F F Mg Mg F F F Sc Pd Sb Sc Pd Sb Sc Pd Sb Sc Pd Sb Sc Pd Sb Sc Pd Sb Sc Pd Sb Sc Pd Sb Sc Pd Sb Sc Pd Sb Sc Pd Sb Sc Pd Sb Sc Pd Sb Sc Pd Sb Sc Pd Sb Sc Pd Sb Sc Pd Sb Sc Pd Sb Sc Pd Sb Sc Pd Sb", "substrate_atoms": 108, "positions_from_the_learned_potential_A": [[-6.06, 0.01, 6.6], [-6.05, 3.24, 8.0], [-4.54, 0.0, 7.75], [-4.54, 2.02, 7.8], [-4.54, 4.47, 7.79], [-6.06, 6.48, 9.16], [-6.05, 3.25, 9.91], [-6.05, 0.0, 11.13], [-4.54, 3.24, 11.21], [-4.54, 5.2, 11.17], [-4.54, 1.29, 11.16], [-6.05, 3.24, 12.46], [-6.05, 0.0, 13.14], [-6.05, 3.24, 14.42], [-4.54, 0.0, 14.42], [-4.54, 1.96, 14.42], [-4.54, 4.52, 14.42], [-6.05, 0.0, 15.7], [-6.05, 3.24, 16.39], [-6.05, 0.0, 17.67], [-4.54, 3.24, 17.67], [-4.54, 5.21, 17.67], [-4.54, 1.28, 17.67], [-6.05, 3.24, 18.94], [-6.05, 0.0, 19.63], [-6.05, 3.25, 20.91], [-4.55, 0.0, 20.9], [-4.55, 1.96, 20.94], [-4.54, 4.53, 20.94], [-6.05, 6.48, 22.25], [-6.05, 3.24, 22.92], [-6.05, 6.46, 24.23], [-4.51, 3.24, 24.17], [-4.49, 5.19, 24.25], [-4.52, 1.28, 24.26], [-6.05, 3.25, 25.46], [-3.03, 0.01, 6.6], [-3.02, 3.24, 8.0], [-1.52, 0.0, 7.75], [-1.51, 2.02, 7.8], [-1.51, 4.47, 7.79], [-3.03, 6.48, 9.16], [-3.03, 3.25, 9.91], [-3.03, 0.0, 11.13], [-1.51, 3.24, 11.21], [-1.51, 5.2, 11.17], [-1.51, 1.29, 11.16], [-3.03, 3.24, 12.46], [-3.03, 0.0, 13.14], [-3.03, 3.24, 14.42], [-1.51, 0.0, 14.42], [-1.51, 1.96, 14.42], [-1.51, 4.52, 14.42], [-3.03, 0.0, 15.7], [-3.03, 3.24, 16.39], [-3.03, 0.0, 17.67], [-1.51, 3.24, 17.67], [-1.51, 5.21, 17.67], [-1.51, 1.28, 17.67], [-3.03, 3.24, 18.94], [-3.03, 0.0, 19.63], [-3.04, 3.24, 20.87], [-1.51, 0.0, 20.91], [-1.51, 1.97, 20.95], [-1.51, 4.52, 20.96], [-3.05, 0.02, 22.21], [-3.08, 3.22, 22.85], [-3.01, 0.0, 24.17], [-1.51, 3.26, 23.98], [-1.51, 5.2, 24.0], [-1.51, 1.3, 24.09], [-2.86, 3.26, 25.46], [-0.0, 0.01, 6.6], [-9.08, 3.24, 8.0], [-7.57, 0.0, 7.75], [-7.56, 2.02, 7.8], [-7.56, 4.47, 7.79], [-0.0, 6.48, 9.16], [-0.0, 3.25, 9.91], [-9.08, 0.0, 11.13], [-7.57, 3.24, 11.21], [-7.57, 5.2, 11.17], [-7.57, 1.29, 11.16], [0.0, 3.24, 12.46], [0.0, 0.0, 13.14], [0.0, 3.24, 14.42], [-7.57, 0.0, 14.42], [-7.57, 1.96, 14.42], [-7.57, 4.52, 14.42], [0.0, 0.0, 15.7], [0.0, 3.24, 16.39], [0.0, 0.0, 17.67], [-7.57, 3.24, 17.67], [-7.57, 5.21, 17.67], [-7.57, 1.28, 17.67], [0.0, 3.24, 18.94], [0.0, 0.0, 19.63], [-9.07, 3.24, 20.87], [-7.56, 0.0, 20.9], [-7.55, 1.96, 20.93], [-7.56, 4.53, 20.94], [-9.05, 0.02, 22.21], [-9.03, 3.23, 22.85], [-0.02, 6.49, 24.17], [-7.59, 3.24, 24.17], [-7.61, 5.19, 24.25], [-7.59, 1.28, 24.27], [-0.15, 3.26, 25.46], [-8.3, 6.28, 46.88], [-6.02, 4.69, 46.91], [-8.29, 3.1, 47.16], [-6.03, 3.11, 44.86], [-8.3, 1.5, 44.81], [-6.03, 6.4, 44.83], [-8.3, 6.37, 42.63], [-6.03, 4.75, 42.63], [-8.3, 3.15, 42.63], [-6.03, 3.12, 40.43], [-8.3, 1.51, 40.43], [-6.03, 6.39, 40.43], [-8.3, 6.37, 38.22], [-6.03, 4.75, 38.22], [-8.3, 3.15, 38.22], [-6.03, 3.12, 36.02], [-8.3, 1.51, 36.02], [-6.03, 6.39, 36.02], [-8.3, 6.37, 33.81], [-6.03, 4.75, 33.81], [-8.3, 3.15, 33.81], [-6.03, 3.11, 31.63], [-8.31, 1.51, 31.62], [-6.03, 6.4, 31.63], [-8.3, 6.35, 29.43], [-6.03, 4.73, 29.45], [-8.33, 3.19, 29.43], [-6.03, 2.91, 27.47], [-8.34, 1.4, 27.44], [-6.03, 6.39, 27.24], [-3.76, 6.28, 46.88], [-1.48, 4.69, 46.91], [-3.75, 3.1, 47.16], [-1.49, 3.11, 44.86], [-3.76, 1.5, 44.81], [-1.49, 6.4, 44.83], [-3.76, 6.37, 42.63], [-1.49, 4.75, 42.63], [-3.76, 3.15, 42.63], [-1.49, 3.12, 40.43], [-3.76, 1.51, 40.43], [-1.49, 6.39, 40.43], [-3.76, 6.37, 38.22], [-1.49, 4.75, 38.22], [-3.76, 3.15, 38.22], [-1.49, 3.12, 36.02], [-3.76, 1.51, 36.02], [-1.49, 6.39, 36.02], [-3.76, 6.37, 33.81], [-1.49, 4.75, 33.81], [-3.76, 3.15, 33.81], [-1.49, 3.12, 31.62], [-3.76, 1.51, 31.62], [-1.49, 6.39, 31.62], [-3.76, 6.35, 29.43], [-1.5, 4.75, 29.39], [-3.74, 3.18, 29.43], [-1.5, 3.12, 27.17], [-3.73, 1.4, 27.44], [-1.49, 6.38, 27.16]], "relaxed_positions_A": [[-6.06, 0.01, 6.6], [-6.05, 3.24, 8.0], [-4.54, 0.0, 7.75], [-4.54, 2.02, 7.8], [-4.54, 4.47, 7.79], [-6.06, 6.48, 9.16], [-6.05, 3.25, 9.91], [-6.05, 0.0, 11.13], [-4.54, 3.24, 11.21], [-4.54, 5.2, 11.17], [-4.54, 1.29, 11.16], [-6.05, 3.24, 12.46], [-6.05, 0.0, 13.14], [-6.05, 3.24, 14.42], [-4.54, 0.0, 14.42], [-4.54, 1.96, 14.42], [-4.54, 4.52, 14.42], [-6.05, 0.0, 15.7], [-6.05, 3.24, 16.39], [-6.05, 0.0, 17.67], [-4.54, 3.24, 17.67], [-4.54, 5.21, 17.67], [-4.54, 1.28, 17.67], [-6.05, 3.24, 18.94], [-6.05, 0.0, 19.63], [-6.05, 3.24, 20.93], [-4.55, 0.0, 20.93], [-4.55, 1.96, 20.9], [-4.55, 4.52, 20.91], [-6.05, 6.48, 22.25], [-6.05, 3.23, 22.93], [-6.05, 6.44, 24.27], [-4.5, 3.22, 24.2], [-4.49, 5.18, 24.22], [-4.51, 1.26, 24.24], [-6.05, 3.21, 25.47], [-3.03, 0.01, 6.6], [-3.02, 3.24, 8.0], [-1.52, 0.0, 7.75], [-1.51, 2.02, 7.8], [-1.51, 4.47, 7.79], [-3.03, 6.48, 9.16], [-3.03, 3.25, 9.91], [-3.03, 0.0, 11.13], [-1.51, 3.24, 11.21], [-1.51, 5.2, 11.17], [-1.51, 1.29, 11.16], [-3.03, 3.24, 12.46], [-3.03, 0.0, 13.14], [-3.03, 3.24, 14.42], [-1.51, 0.0, 14.42], [-1.51, 1.96, 14.42], [-1.51, 4.52, 14.42], [-3.03, 0.0, 15.7], [-3.03, 3.24, 16.39], [-3.03, 0.0, 17.67], [-1.51, 3.24, 17.67], [-1.51, 5.21, 17.67], [-1.51, 1.28, 17.67], [-3.03, 3.24, 18.94], [-3.03, 0.0, 19.63], [-3.04, 3.24, 20.89], [-1.51, -0.0, 20.94], [-1.51, 1.97, 20.92], [-1.51, 4.51, 20.93], [-3.05, 0.01, 22.21], [-3.09, 3.21, 22.84], [-3.0, -0.02, 24.21], [-1.51, 3.24, 23.98], [-1.51, 5.18, 23.94], [-1.51, 1.28, 24.06], [-2.86, 3.25, 25.43], [-0.0, 0.01, 6.6], [-9.08, 3.24, 8.0], [-7.57, 0.0, 7.75], [-7.56, 2.02, 7.8], [-7.56, 4.47, 7.79], [-0.0, 6.48, 9.16], [-0.0, 3.25, 9.91], [-9.08, 0.0, 11.13], [-7.57, 3.24, 11.21], [-7.57, 5.2, 11.17], [-7.57, 1.29, 11.16], [0.0, 3.24, 12.46], [0.0, 0.0, 13.14], [0.0, 3.24, 14.42], [-7.57, 0.0, 14.42], [-7.57, 1.96, 14.42], [-7.57, 4.52, 14.42], [0.0, 0.0, 15.7], [0.0, 3.24, 16.39], [0.0, 0.0, 17.67], [-7.57, 3.24, 17.67], [-7.57, 5.21, 17.67], [-7.57, 1.28, 17.67], [0.0, 3.24, 18.94], [0.0, 0.0, 19.63], [-9.07, 3.24, 20.89], [-7.56, 0.0, 20.93], [-7.55, 1.96, 20.9], [-7.56, 4.52, 20.91], [-9.05, 0.01, 22.21], [-9.02, 3.21, 22.84], [-0.03, 6.46, 24.21], [-7.6, 3.22, 24.2], [-7.61, 5.18, 24.22], [-7.59, 1.26, 24.24], [-0.16, 3.25, 25.43], [-8.3, 6.32, 46.9], [-6.03, 4.73, 46.93], [-8.3, 3.14, 47.18], [-6.04, 3.15, 44.88], [-8.31, 1.55, 44.83], [-6.04, 6.45, 44.85], [-8.31, 6.41, 42.65], [-6.04, 4.79, 42.65], [-8.31, 3.19, 42.65], [-6.04, 3.17, 40.45], [-8.31, 1.55, 40.45], [-6.04, 6.44, 40.45], [-8.31, 6.41, 38.24], [-6.04, 4.79, 38.24], [-8.31, 3.19, 38.24], [-6.04, 3.17, 36.04], [-8.31, 1.55, 36.04], [-6.04, 6.44, 36.04], [-8.31, 6.41, 33.83], [-6.04, 4.79, 33.83], [-8.31, 3.19, 33.83], [-6.04, 3.14, 31.65], [-8.32, 1.55, 31.64], [-6.04, 6.45, 31.65], [-8.31, 6.37, 29.44], [-6.04, 4.75, 29.5], [-8.35, 3.22, 29.45], [-6.04, 2.94, 27.5], [-8.36, 1.46, 27.46], [-6.04, 6.38, 27.23], [-3.76, 6.32, 46.9], [-1.49, 4.73, 46.93], [-3.76, 3.14, 47.18], [-1.5, 3.15, 44.88], [-3.77, 1.55, 44.83], [-1.5, 6.45, 44.85], [-3.77, 6.41, 42.65], [-1.5, 4.79, 42.65], [-3.77, 3.19, 42.65], [-1.5, 3.17, 40.45], [-3.77, 1.55, 40.45], [-1.5, 6.44, 40.45], [-3.77, 6.41, 38.24], [-1.5, 4.79, 38.24], [-3.77, 3.19, 38.24], [-1.5, 3.17, 36.04], [-3.77, 1.55, 36.04], [-1.5, 6.44, 36.04], [-3.77, 6.41, 33.83], [-1.5, 4.79, 33.83], [-3.77, 3.19, 33.83], [-1.5, 3.16, 31.63], [-3.77, 1.55, 31.64], [-1.5, 6.43, 31.62], [-3.78, 6.37, 29.44], [-1.5, 4.76, 29.42], [-3.74, 3.22, 29.45], [-1.51, 3.12, 27.18], [-3.73, 1.46, 27.46], [-1.5, 6.36, 27.12]], "largest_force_eV_per_A": 0.011}, "run_times": ["structure search with the learned potential PET-MAD and D3 (168 atoms): 371 s on 16 vCPUs (AMD EPYC).", "r²SCAN+rVV10 potentials and edges of a bulk crystal in our DFT code, 2 runs (3 to 6 atoms): 3 to 10 s each on 16 vCPUs (AMD EPYC, Intel Xeon).", "HSE06 band edges of a bulk crystal in our DFT code, 2 runs (3 to 6 atoms): 5 to 9 s each on 16 vCPUs (AMD EPYC, Intel Xeon).", "r²SCAN+rVV10 relaxation of a slab in our DFT code, 3 runs (60 to 168 atoms): 92 to 1,028 s each on 16 vCPUs (AMD EPYC).", "r²SCAN+rVV10 single point of a slab in our DFT code, 3 runs (60 to 168 atoms): 72 to 410 s each on 16 vCPUs (AMD EPYC, Intel Xeon)."]}